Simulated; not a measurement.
{"formula": "FrAuH2", "space_group": "R-3m", "property": "Bader charges", "method": {"name": "r²SCAN+rVV10, with Bader's analysis of the density", "program": "our DFT code", "known_error": "In our tests on over 100 crystals, our DFT code's and VASP's mean charges of an element differed by 0.01 e in the median, and by about 0.3 e at most, in perchlorates, where our DFT code's match a calculation with all the electrons."}, "notes": ["A Bader charge is not an oxidation state: in a salt it's usually smaller, and in an alloy it also counts how the atoms share the space.", "Our own script averages the atoms' charges, and gives any maximum of the density on a bond between two like atoms of a non-metal or metalloid to those atoms.", "The values leave out spin–orbit coupling.", "The remaining notes are on the crystal's structure and ground state.", "Nearly all the compounds of Fr from which the hull is built are copies of like elements' compounds, so a missing competing phase is likelier than usual.", "The gap in r²SCAN+rVV10 is typically 20 to 30% too narrow, by our tests.", "With spin–orbit coupling a gap in r²SCAN+rVV10 is usually too narrow, so it needn't be nearer the real one than the gap without."], "caution": "The crystal's structure or ground state is in some doubt; see the notes after the results.", "structure": {"cell": {"a": 5.83, "c": 9.422}, "sites": [["Fr", "3a", 0, 0, 0], ["Au", "3b", 0, 0, 0.5], ["H", "6c", 0, 0, 0.326]], "relaxed_in": "r²SCAN+rVV10", "starting_structure": "a guess, made by putting other elements into another crystal's structure, with its cell estimated from like compounds, by learned potentials and a fit to DFT's volumes"}, "values": {"mean_charges_e": {"Fr": 0.83, "Au": -0.23, "H": -0.3}, "mean_basin_volumes_Å3": {"Fr": 39.8, "Au": 33.0, "H": 9.8}}, "ground_state": {"method": "r²SCAN+rVV10", "program": "our DFT code", "energy_above_hull_meV_per_atom": 0, "magnetic_order": "none"}, "notes_on_the_results": {"notes": ["The remaining notes are on the crystal's structure and ground state.", "The crystal's relaxation moved far from the starting structure."]}, "run_times": {"this_property": ["Our DFT code, r²SCAN+rVV10 single point with Bader charges (4 atoms, 500 k-points): 8 s on 4 vCPUs (AMD EPYC)."]}}